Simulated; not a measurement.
{"material": "Cmcm YGe₃(001) on Fd-3m Ge(111)", "family": "metals on semiconductors and insulators", "design": {"substrate": "Ge", "film": "YGe3", "fit": 1}, "method": "One abrupt interface between two stoichiometric slabs in vacuum, at 0 K, with the film strained to the substrate. Indices are on the axes of each space group's standard setting. Each crystal was relaxed beforehand in r²SCAN+rVV10 in VASP. The learned potential PET-MAD ranked its faces and endings, and with D3 chose the arrangement, and but for magnetic metals and some other magnets set the film's thinning and inner displacements and each slab's far face, which DFT holds as they are. r²SCAN+rVV10 in our DFT code (PAW, 480 eV, dipole correction) relaxed up to 6 Å on each side of the interface, and the same atoms of each slab alone, for up to three pairs of endings. The values are those of the pair with the highest work of separation less the cost of its two cuts, which is the potential's less what the bare slabs gain in DFT. Band edges are those of the unstrained bulk crystals in HSE06, plus any spin–orbit shift from r²SCAN in VASP, lined up by the atoms' potentials in each slab's middle, and followed to the interface along any field there.", "check_against_measurements": {"summary": "The barriers were compared with published measurements on 249 pairs, whatever face was measured and with a pair's two barriers related by its measured gap, and were 0.45 eV off for electrons and 0.53 for holes (root mean square), with the largest misses on wide gaps. Their differences between two substrates under one metal beat predicting none, though for electrons only narrowly without the gaps of over 5 eV, but those between two metals on one substrate didn't: they were 0.44 eV off against 0.38, though 70% of those measured at 0.2 eV or more had the right sign. The works were compared with those of 62 pairs, mostly from liquid drops on ceramics or glass and then raised by 28% (the median by which the solid metals' calculated surface energies exceed their liquids' measured surface tensions), and were 0.76 J/m² too high on average, most of all on nitrides, SiC and diamond, and their differences were worse than predicting none (1.04 against 0.54 J/m²). The dipole is unchecked. Where two metals' barriers were calculated to differ by 0.65 eV or more, the measured difference was typically a third of that, so a ranking of metals is the calculation's, and may not hold in real contacts. The 25 electron barriers that were calculated at 0.6 eV or less, with 1.5 eV or more for holes, were 0.5 eV too low on average. About a fifth of the library was added after this comparison: most of its magnets, ordered alloys and semimetals, every crystal of over 24 atoms, and those with Pr, Nd or a noble gas. Eleven electron barriers with those metals, seven of them Cr's, were then 0.77 eV off, or 0.43 without Cr on BN, which was 2.2 eV too low. Three more were stopped unfinished.", "properties": {"electron barrier": {"bar": "missed, with an error in a change of substrate of 0.63 eV, against a bar of 0.40 and 1.31 for predicting no change", "least_change_taken_as_resolved": "0.65 eV"}, "hole barrier": {"bar": "missed, with an error in a change of substrate of 0.80 eV, against a bar of 0.40 and 1.71 for predicting no change", "least_change_taken_as_resolved": "0.8 eV"}}, "failed": {"a barrier's change between two metals on one substrate": "an error of 0.44 eV, against a bar of 0.40 and 0.38 for predicting no change", "work of separation": "an error in a change of 1.04 J/m², against a bar of 0.45 and 0.54 for predicting no change"}}, "known_limit": "Against measurements of liquid metals on crystals with a gap, this method's works of separation did worse than predicting no change. They are those of ideal, clean faces, and can be many times the measured ones, above all on diamond, SiC and nitrides. Our DFT code often warns that a k-mesh, which is shifted off Γ, lacks the crystal's symmetry. For 107 bulk crystals with that warning, the HSE06 gaps were within 0.1 eV of VASP's. Its effect on the slabs is untested.", "warnings": ["Nothing tests how far the two crystals would react in time, or whether this interface could be grown. Other faces, endings or oxygen contents can give very different values."], "caution": "Some of these results are doubtful; see the notes after them.", "substrate": {"formula": "Ge", "space_group": "Fd-3m", "lattice_lengths_A": [5.658, 5.658, 5.658], "face": "(111)", "cells_in_the_ending": 1, "outer_planes_before_relaxing": "Ge, Ge at 0.8 Å", "hse06_gap_eV": 0.67, "r2scan_rvv10_gap_without_spin_orbit_coupling_eV": 0.44, "spin_orbit_coupling_included": true, "bare_ionisation_energy_eV": 4.8, "bare_electron_affinity_eV": 4.13}, "film": {"formula": "YGe3", "space_group": "Cmcm", "lattice_lengths_A": [3.998, 21.045, 3.886], "face": "(001)", "cells_in_the_ending": 1, "outer_planes_before_relaxing": "YGe₃, YGe₃ at 1.9 Å", "on_the_relaxed_bare_face": "each element's outermost atom lies at a depth of 0.0 Å for Ge and 0.1 Å for Y", "note": "The lattice lengths are the unstrained crystal's, and the bare levels the strained film's.", "bare_work_function_eV": 4.06}, "fit": "1 cell of YGe₃(001) on 3 of Ge(111), with [100] along [10-1], in 41.6 Å² and 69 atoms; the film is strained by +0.1% and −1.2% in the plane and +0.5% along its normal", "values": {"electron_barrier_eV": 0.62, "hole_barrier_eV": 0.05, "work_of_separation_J_per_m2": 2.09, "shortest_distance_across_A": 2.45, "interface_dipole_eV": -0.7}, "standard_errors": {}, "definitions": {"electron_barrier_eV": "The substrate's conduction edge less the Fermi level.", "hole_barrier_eV": "The Fermi level less the substrate's valence edge.", "work_of_separation_J_per_m2": "The energy to part the interface into two relaxed slabs, with the film still strained.", "shortest_distance_across_A": "The shortest distance between an atom of the substrate and one of the film.", "interface_dipole_eV": "How far joining raises the film's levels against the substrate's, from where a common vacuum level puts them."}, "search": ["the learned potential PET-MAD, with D3's dispersion, relaxed 32 placings, and has a work of separation of 2.01 J/m² for this one", "Ge ends, before relaxing and in one cell of its face, in Ge, Ge at 0.8 Å", "YGe₃ ends, before relaxing and in one cell of its face, in YGe₃, YGe₃ at 1.9 Å", "the far face of Ge, away from the interface, is capped with hydrogen, which the count of atoms includes"], "other_endings": [], "bonding": "shortest distance across 2.45 Å (Ge–Ge, the film's atom first); contacts within 1.17 times their covalent radii and 0.7 Å of both atoms' shortest: Ge–Ge 4.8 per nm² at 2.45–2.50 Å, Y–Ge 4.8 per nm² at 3.01–3.11 Å", "structure": {"cell_A": [[4.001, 0.0, 0.0], [-2.0, 10.394, 0.0], [0.0, 0.0, 48.0]], "symbols": "Ge Ge Ge Ge Ge Ge Ge Ge Ge Ge Ge Ge Ge Ge H Ge Ge Ge Ge Ge Ge Ge Ge Ge Ge Ge Ge Ge Ge H Ge Ge Ge Ge Ge Ge Ge Ge Ge Ge Ge Ge Ge Ge H Y Ge Ge Ge Y Ge Ge Ge Y Ge Ge Ge Y Ge Ge Ge Y Ge Ge Ge Y Ge Ge Ge", "substrate_atoms": 45, "positions_from_the_learned_potential_A": [[2.01, 1.16, 8.42], [0.01, 2.31, 9.2], [0.01, 2.31, 11.65], [0.01, 0.0, 12.47], [0.0, 0.0, 14.92], [2.0, 1.15, 15.74], [2.0, 1.15, 18.19], [0.0, 2.31, 19.0], [0.0, 2.31, 21.45], [0.0, 0.0, 22.27], [3.99, 0.02, 24.74], [1.99, 1.16, 25.59], [1.98, 1.14, 28.05], [-0.02, 2.34, 28.83], [2.01, 1.16, 6.88], [0.01, 4.62, 8.42], [2.01, 5.78, 9.2], [2.01, 5.78, 11.65], [2.01, 3.47, 12.47], [2.0, 3.46, 14.92], [-0.0, 4.62, 15.74], [-0.0, 4.62, 18.19], [2.0, 5.77, 19.0], [2.0, 5.77, 21.45], [2.0, 3.46, 22.27], [2.01, 3.46, 24.71], [0.01, 4.62, 25.5], [0.02, 4.62, 27.92], [2.02, 5.66, 28.96], [0.01, 4.62, 6.88], [2.01, 8.09, 8.42], [0.01, 9.24, 9.2], [0.01, 9.24, 11.65], [0.01, 6.93, 12.47], [0.0, 6.93, 14.92], [2.0, 8.08, 15.74], [2.0, 8.08, 18.19], [0.0, 9.24, 19.0], [0.0, 9.24, 21.45], [0.0, 6.93, 22.27], [-0.01, 6.93, 24.72], [1.99, 8.09, 25.55], [1.98, 7.98, 28.01], [-0.03, 9.19, 28.88], [2.01, 8.09, 6.88], [3.89, 0.56, 40.97], [-0.11, 8.76, 41.12], [1.9, 2.73, 40.86], [1.89, 5.14, 40.69], [1.89, 7.6, 39.09], [-0.11, 10.04, 39.0], [-0.11, 5.38, 38.95], [-0.1, 2.92, 39.12], [-0.11, 0.66, 37.04], [-0.11, 8.55, 37.02], [1.89, 2.88, 36.87], [1.9, 5.34, 36.97], [1.88, 7.6, 35.08], [-0.12, 10.14, 35.07], [-0.13, 5.37, 34.94], [-0.09, 2.92, 35.14], [-0.12, 0.67, 33.11], [-0.12, 8.53, 33.13], [1.88, 2.89, 32.77], [1.93, 5.37, 33.08], [1.88, 7.72, 31.15], [-0.13, 10.11, 31.18], [-0.15, 5.55, 31.24], [-0.11, 3.08, 31.18]], "relaxed_positions_A": [[2.01, 1.16, 8.42], [0.01, 2.31, 9.2], [0.01, 2.31, 11.65], [0.01, 0.0, 12.47], [0.0, 0.0, 14.92], [2.0, 1.15, 15.74], [2.0, 1.15, 18.19], [0.0, 2.31, 19.0], [0.0, 2.31, 21.45], [0.0, 0.0, 22.27], [3.98, 0.02, 24.73], [1.98, 1.16, 25.58], [1.96, 1.14, 28.04], [-0.04, 2.34, 28.81], [2.01, 1.16, 6.88], [0.01, 4.62, 8.42], [2.01, 5.78, 9.2], [2.01, 5.78, 11.65], [2.01, 3.47, 12.47], [2.0, 3.46, 14.92], [0.0, 4.62, 15.74], [0.0, 4.62, 18.19], [2.0, 5.77, 19.0], [2.0, 5.77, 21.45], [2.0, 3.46, 22.27], [1.99, 3.46, 24.71], [-0.01, 4.62, 25.49], [-0.01, 4.62, 27.91], [1.99, 5.66, 28.94], [0.01, 4.62, 6.88], [2.01, 8.09, 8.42], [0.01, 9.24, 9.2], [0.01, 9.24, 11.65], [0.01, 6.93, 12.47], [0.0, 6.93, 14.92], [2.0, 8.08, 15.74], [2.0, 8.08, 18.19], [0.0, 9.24, 19.0], [0.0, 9.24, 21.45], [0.0, 6.93, 22.27], [-0.02, 6.93, 24.72], [1.98, 8.1, 25.54], [1.96, 7.98, 28.01], [-0.05, 9.2, 28.89], [2.01, 8.09, 6.88], [3.92, 0.55, 40.97], [-0.09, 8.75, 41.13], [1.92, 2.73, 40.87], [1.91, 5.13, 40.7], [1.91, 7.59, 39.09], [-0.09, 10.03, 39.01], [-0.09, 5.38, 38.96], [-0.08, 2.92, 39.13], [-0.09, 0.65, 37.05], [-0.09, 8.54, 37.03], [1.91, 2.87, 36.88], [1.92, 5.33, 36.98], [1.91, 7.59, 35.1], [-0.09, 10.12, 35.06], [-0.1, 5.37, 34.92], [-0.09, 2.93, 35.16], [-0.09, 0.7, 33.13], [-0.09, 8.52, 33.12], [1.92, 2.88, 32.72], [1.93, 5.35, 33.05], [1.91, 7.74, 31.11], [-0.08, 10.16, 31.2], [-0.12, 5.55, 31.25], [-0.08, 3.08, 31.14]], "largest_force_eV_per_A": 0.014}, "notes_on_the_results": {"warnings": ["Alone, the slab of Ge has states deep in its gap, as a face that isn't fully reconstructed does. Its bare levels, the dipole and the work may therefore be far from a real surface's, and so may the line-up where the crystals hardly bond."]}, "run_times": ["structure search with the learned potential PET-MAD and D3 (69 atoms): 122 s on 16 vCPUs (AMD EPYC).", "r²SCAN+rVV10 potentials and edges of a bulk crystal in our DFT code (2 atoms): 3 s on 16 vCPUs (AMD EPYC).", "HSE06 band edges of a bulk crystal in our DFT code (2 atoms): 4 s on 16 vCPUs (AMD EPYC).", "r²SCAN+rVV10 relaxation of a slab in our DFT code, 3 runs (24 to 69 atoms): 27 to 204 s each on 16 vCPUs (Intel Xeon).", "r²SCAN+rVV10 single point of a slab in our DFT code, 3 runs (24 to 69 atoms): 50 to 168 s each on 16 vCPUs (Intel Xeon)."]}